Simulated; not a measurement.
{"formula": "PSe2", "space_group": "C2/m", "property": "Bader charges", "method": {"name": "r²SCAN+rVV10, with Bader's analysis of the density", "program": "our DFT code", "known_error": "In our tests on over 100 crystals, our DFT code's and VASP's mean charges of an element differed by 0.01 e in the median, and by about 0.3 e at most, in perchlorates, where our DFT code's match a calculation with all the electrons."}, "notes": ["Sites are numbered by element in the order of the structure's list, and are given only where an element's atoms differ by 0.05 e or more.", "A Bader charge is not an oxidation state: in a salt it's usually smaller, and in an alloy it also counts how the atoms share the space.", "Our own script averages the atoms' charges, and gives any maximum of the density on a bond between two like atoms of a non-metal or metalloid to those atoms."], "caution": "The crystal's structure or ground state is in some doubt; see the notes after the results.", "values": {"mean_charges_e": {"P": 0.42, "Se": -0.21}, "charges_of_unlike_sites_e": {"Se1": -0.26, "Se2": -0.28, "Se3": -0.14, "Se4": -0.15}, "mean_basin_volumes_Å3": {"P": 18.7, "Se": 26.0}}, "structure": {"cell": {"a": 15.196, "b": 3.729, "c": 11.907, "beta": 123.01}, "sites": [["P", "4i", 0.1346, 0, 0.4491], ["P", "4i", 0.178, 0, 0.0494], ["Se", "4i", 0.1757, 0, 0.8572], ["Se", "4i", 0.2959, 0, 0.6433], ["Se", "4i", 0.4072, 0, 0.4336], ["Se", "4i", 0.467, 0, 0.0702]], "relaxed_in": "r²SCAN+rVV10", "starting_structure": "a guess, made by putting other elements into another crystal's structure, and relaxing or resizing it with learned potentials"}, "ground_state": {"method": "r²SCAN+rVV10", "program": "our DFT code", "energy_above_hull_meV_per_atom": 117, "magnetic_order": "none"}, "notes_on_the_results": {"notes": ["The remaining notes are on the crystal's structure and ground state.", "At its size, the gap in r²SCAN+rVV10 is typically 20 to 40% too narrow, by our tests, and can be under half the real one."]}, "run_times": {"this_property": ["Our DFT code, r²SCAN+rVV10 single point with Bader charges (12 atoms, 144 k-points): 13 s on 16 vCPUs (AMD EPYC)."]}}